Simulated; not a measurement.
{"formula": "KSr2AtO6", "space_group": "R-3", "property": "orbital make-up of the electronic states", "method": {"name": "r²SCAN, with Löwdin's projections of the states", "program": "our DFT code", "known_error": "In our tests on 61 crystals, our DFT code and VASP agreed within 0.05 eV on a centre and 1 point on a share nine times in ten, but another choice of orbitals often changes a share by 10 to 60% of itself, and typically moves a centre by 0.1 eV, or by 0.3 for an early metal's d and 0.7 for a metal's p."}, "notes": ["Our DFT code projects the states on free atoms' orbitals, made orthogonal by Löwdin's method, and our own script averages over energy, so counts and shares are approximate.", "A shell's centre is the mean energy of the middle 80% of its filled states, over all its element's atoms, and its marks are the means around their 10% and 90% points. Its count includes its share of the bonds, so a formally empty shell has one too.", "What a shell has below the lowest energy that is counted, as in the 2s bands of N, O and F, is left out, so its count can be short.", "Energies are from the valence-band top, and states are counted down to −12 eV, or −17 for K 3p. A shell may have gaps between its marks, so its centre is a mean and needn't be a level. Weight in a distant band can pull a mark far out, and the centre too.", "The shares of the highest filled and the lowest empty state are means over any states that are degenerate with them. Those within 0.3 eV can differ, since a flatter band nearby can outweigh that state.", "The rest of the states lies in shells that aren't named, such as most elements' outer s, or in no orbital, as between the atoms. Most metals' empty p shells aren't projected on, so their neighbours' counts and shares take in part of that weight.", "The empty d shell of Sr is projected on for the shares, and not for the counts.", "The d shell of Sr is wide enough to take in part of the neighbours' states, so its weight in the filled states can be too high.", "These states are calculated without spin–orbit coupling, which would split At 6p.", "The remaining notes are on the crystal's structure and ground state.", "Nearly all the compounds of At from which the hull is built are copies of like elements' compounds, so a missing competing phase is likelier than usual.", "Spin–orbit coupling, left out unless a result names it, is strong in At. In our r²SCAN tests it raised four astatides' formation energies by 0.2 eV per At atom, lowered KAtF₄'s by as much, and narrowed the astatides' gaps by up to 0.9 eV.", "The gap in r²SCAN is typically 20 to 30% too narrow, by our tests."], "structure": {"cell": {"a": 6.274, "c": 14.592}, "sites": [["K", "3a", 0, 0, 0], ["Sr", "6c", 0, 0, 0.2679], ["At", "3b", 0, 0, 0.5], ["O", "18f", 0.0226, 0.2668, 0.5807]], "relaxed_in": "r²SCAN", "starting_structure": "a guess, made by putting other elements into another crystal's structure, with its cell estimated from like compounds, by learned potentials and a fit to DFT's volumes"}, "values": {"filled_shells": {"K 3p": {"electrons_per_atom": 6.0, "centre_eV": -11.04, "lower_mark_eV": -11.4, "upper_mark_eV": -10.7}, "At 6p": {"electrons_per_atom": 1.5, "centre_eV": -4.82, "lower_mark_eV": -5.0, "upper_mark_eV": -4.7}, "O 2p": {"electrons_per_atom": 5.1, "centre_eV": -1.47, "lower_mark_eV": -4.2, "upper_mark_eV": -0.2}}, "shares_within_0.3_eV_of_the_valence_band_top_percent": {"O 2p": 96, "Sr 4d": 2, "the rest": 2}, "shares_within_0.3_eV_of_the_conduction_band_bottom_percent": {"O 2p": 64, "Sr 4d": 3, "the rest": 33}, "shares_of_the_highest_filled_state_percent": {"O 2p": 97, "Sr 4d": 1, "the rest": 2}, "shares_of_the_lowest_empty_state_percent": {"O 2p": 60, "Sr 4d": 3, "the rest": 38}}, "ground_state": {"method": "r²SCAN", "program": "our DFT code", "energy_above_hull_meV_per_atom": 0, "magnetic_order": "none"}, "notes_on_the_results": {"notes": ["The highest energy at which K 3p holds most of the states is −10.44 eV, and the next band begins 5.35 eV above that."]}, "run_times": {"this_property": ["Our DFT code, r²SCAN single point with density of states, 2 runs (10 atoms, 5×5×5 k-mesh, 11×11×11 k-mesh for the density of states): 20 to 35 s each on 16 vCPUs (Intel Xeon).", "Of these, the runs added for the analysis of the shells (methods run: r²SCAN) used 5.3 vCPU-minutes.", "Of these, the runs added for the analysis of the band edges (methods run: r²SCAN) used 9.3 vCPU-minutes.", "A calculation may also rest on runs that weren't added for it."]}}